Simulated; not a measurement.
{"formula": "CaAu2P4", "space_group": "Fddd", "property": "band gap", "method": {"name": "HSE06, without phonons or spin–orbit coupling, but for the values that name the coupling", "program": "dft", "known_error": "In our tests on 27 semiconductors to which it gave under 1 eV, HSE06 missed the measured gap by 0.2 eV on average."}, "notes": ["The change that spin–orbit coupling makes to the gap is from HSE06 made self-consistent with it.", "In our tests on 16 gaps under 4 eV, HSE06 with the coupling was 0.2 eV narrower than measured on average, and it can be 1 eV narrower in an ionic crystal.", "Coordinates of k are in the reciprocal axes of the conventional cell.", "The remaining notes are on the crystal's structure and ground state.", "The ground state's two gaps alone don't show whether spin–orbit coupling has inverted the bands."], "caution": "The crystal's structure or ground state is in some doubt; see the notes after the results.", "values": {"band_gap_eV": 0.36, "gap_type": "indirect", "valence_top_at": "zone-boundary point k = (0.5, 0.5, 0.5)", "conduction_bottom_at": "Γ", "least_direct_gap_eV": 1.0, "least_direct_gap_at": "zone-boundary point k = (0.5, 0.5, 0.5)", "band_gap_with_spin_orbit_eV": 0.43, "least_direct_gap_with_spin_orbit_eV": 1.03}, "structure": {"origin_choice": 2, "cell": {"a": 5.674, "b": 9.625, "c": 22.128}, "sites": [["Ca", "8a", 0.125, 0.125, 0.125], ["Au", "16g", 0.125, 0.125, 0.3035], ["P", "32h", 0.0437, 0.0196, 0.5482]], "relaxed_in": "r²SCAN", "starting_structure": "a guess, made by putting other elements into another crystal's structure, and relaxing or resizing it with learned potentials"}, "ground_state": {"method": "r²SCAN", "program": "dft", "energy_above_hull_meV_per_atom": 75, "band_gap_eV": 0.0, "band_gap_with_spin_orbit_eV": 0.07, "magnetic_order": "none"}, "notes_on_the_results": {"notes": ["The remaining notes are on the crystal's structure and ground state.", "The ground state's bands, in r²SCAN, touch or overlap only slightly, and that functional can close a real gap."]}, "run_times": {"this_property": ["HSE06 single point with band energies, 6 runs (14 atoms): from 15 s (21 k-points, bands at 3 k-points) to 35 s (75 k-points, bands at 8 k-points) on 16 vCPUs (AMD EPYC), summing to 2.3 min.", "HSE06+SOC single point with band energies (14 atoms, 32 k-points, bands at 1 k-point): 92 s on 32 vCPUs (AMD EPYC).", "Together these used 86 vCPU-minutes."]}}